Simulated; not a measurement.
{"formula": "Ta11Nb4B20", "space_group": "Immm", "property": "Bader charges", "method": {"name": "r²SCAN, with Bader's analysis of the density", "program": "our DFT code", "known_error": "In our tests on over 100 crystals, our DFT code's and VASP's mean charges of an element differed by 0.01 e in the median, and by about 0.3 e at most, in perchlorates, where our DFT code's match a calculation with all the electrons."}, "notes": ["Sites are numbered by element in the order of the structure's list, and are given only where an element's atoms differ by 0.05 e or more.", "A Bader charge is not an oxidation state: in a salt it's usually smaller, and in an alloy it also counts how the atoms share the space.", "Our own script averages the atoms' charges, and gives any maximum of the density on a bond between two like atoms of a non-metal or metalloid to those atoms.", "Electrons between the atoms, as in an electride, count as an atom's unless the density has a maximum there.", "The values leave out spin–orbit coupling."], "structure": {"cell": {"a": 3.135, "b": 3.295, "c": 70.118}, "sites": [["Ta", "2a", 0, 0, 0], ["Ta", "4j", 0.5, 0, 0.0369], ["Ta", "4j", 0.5, 0, 0.1629], ["Ta", "4j", 0.5, 0, 0.237], ["Ta", "4j", 0.5, 0, 0.363], ["Ta", "4j", 0.5, 0, 0.4371], ["Nb", "4i", 0, 0, 0.2], ["Nb", "4i", 0, 0, 0.4001], ["B", "4i", 0, 0, 0.0871], ["B", "4i", 0, 0, 0.1128], ["B", "4i", 0, 0, 0.2871], ["B", "4i", 0, 0, 0.3129], ["B", "4i", 0, 0, 0.4872], ["B", "4j", 0.5, 0, 0.0732], ["B", "4j", 0.5, 0, 0.1267], ["B", "4j", 0.5, 0, 0.2732], ["B", "4j", 0.5, 0, 0.3268], ["B", "4j", 0.5, 0, 0.4733]], "relaxed_in": "r²SCAN", "starting_structure": "a guess, made by putting other elements into another crystal's structure, and relaxing or resizing it with learned potentials"}, "values": {"mean_charges_e": {"Ta": 1.2, "Nb": 1.42, "B": -0.94}, "charges_of_unlike_sites_e": {"Ta1": 1.54, "Ta2": 1.15, "Ta3": 1.16, "Ta4": 1.16, "Ta5": 1.16, "Ta6": 1.16, "B1": -0.83, "B2": -0.83, "B3": -0.83, "B4": -0.83, "B5": -0.88, "B6": -1.05, "B7": -1.05, "B8": -1.05, "B9": -1.05, "B10": -1.05}, "mean_basin_volumes_Å3": {"Ta": 12.7, "Nb": 11.3, "B": 8.9}}, "ground_state": {"method": "r²SCAN", "program": "our DFT code", "energy_above_hull_meV_per_atom": 0, "magnetic_order": "none"}, "run_times": {"this_property": ["Our DFT code, r²SCAN single point with Bader charges (35 atoms, 289 k-points): 52 s on 16 vCPUs (AMD EPYC)."]}}